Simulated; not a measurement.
{"formula": "Hf5NbRu6", "space_group": "Immm", "property": "orbital make-up of the electronic states", "method": {"name": "r²SCAN, with Löwdin's projections of the states", "program": "our DFT code", "known_error": "In our tests on 61 crystals, our DFT code and VASP agreed within 0.05 eV on a centre and 1 point on a share nine times in ten, but another choice of orbitals often changes a share by 10 to 60% of itself, and typically moves a centre by 0.1 eV, or by 0.3 for an early metal's d and 0.7 for a metal's p."}, "notes": ["Our DFT code projects the states on free atoms' orbitals, made orthogonal by Löwdin's method, and our own script averages over energy, so counts and shares are approximate.", "A shell's centre is the mean energy of the middle 80% of its filled states, over all its element's atoms, and its marks are the means around their 10% and 90% points. Its count includes its share of the bonds, so a formally empty shell has one too.", "Energies are from the Fermi level, and states are counted down to −12 eV, or −17 for Hf 5d and Nb 4d. A shell may have gaps between its marks, so its centre is a mean and needn't be a level. Weight in a distant band can pull a mark far out, and the centre too.", "Densities of states are of both spins, and are converged to about 5%, except beside narrow peaks and in dips. Those at the Fermi level are averaged over about 0.1 eV, so beside a steep edge they take in its tail.", "The rest of the states lies in shells that aren't named, such as most elements' outer s, or in no orbital, as between the atoms. Most metals' empty p shells aren't projected on, so their neighbours' counts and shares take in part of that weight.", "These states are calculated without spin–orbit coupling, which would split Hf 5d."], "values": {"filled_shells": {"Hf 5d": {"electrons_per_atom": 2.9, "centre_eV": -3.36, "lower_mark_eV": -5.1, "upper_mark_eV": -1.4}, "Nb 4d": {"electrons_per_atom": 4.0, "centre_eV": -3.43, "lower_mark_eV": -5.1, "upper_mark_eV": -1.1}, "Ru 4d": {"electrons_per_atom": 7.3, "centre_eV": -3.23, "lower_mark_eV": -4.9, "upper_mark_eV": -1.8}}, "states_at_the_fermi_level_per_eV_per_atom": 0.35, "mean_states_per_eV_per_atom_in_ranges_from_the_fermi_level": {"−1.5 to 0 eV": 0.26, "−0.3 to 0 eV": 0.26, "0 to 0.3 eV": 0.53, "0 to 1.5 eV": 1.09}, "shares_at_the_fermi_level_percent": {"Ru 4d": 52, "Hf 5d": 24, "Nb 4d": 14, "the rest": 9}, "states_at_the_fermi_level_per_eV_per_atom_of_its_element": {"Hf 5d": 0.21, "Nb 4d": 0.61, "Ru 4d": 0.37}}, "structure": {"cell": {"a": 4.549, "b": 6.436, "c": 13.639}, "sites": [["Hf", "2a", 0, 0, 0], ["Hf", "4i", 0, 0, 0.3343], ["Hf", "4j", 0.5, 0, 0.167], ["Nb", "2d", 0.5, 0, 0.5], ["Ru", "4h", 0, 0.2475, 0.5], ["Ru", "8l", 0, 0.2514, 0.1653]], "relaxed_in": "r²SCAN", "starting_structure": "a guess, made by putting other elements into another crystal's structure, and relaxing or resizing it with learned potentials"}, "ground_state": {"method": "r²SCAN", "program": "our DFT code", "energy_above_hull_meV_per_atom": 18, "magnetic_order": "none"}, "notes_on_the_results": {"notes": ["Within 1.5 eV of the Fermi level the density of states, per eV and atom and averaged over about 0.1 eV, is highest (1.36) at +0.85 eV. Within 1.5 eV of the Fermi level it is lowest (0.14) at −0.40 eV."]}, "run_times": {"this_property": ["Our DFT code, r²SCAN single point with density of states (12 atoms, 8×8×8 k-mesh, 15×15×15 k-mesh for the density of states): 93 s on 16 vCPUs (AMD EPYC)."]}}